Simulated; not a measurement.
{"material": "amorphous Mg₅₉Si₄₁ oxide", "family": "silicate, aluminate and oxynitride glasses", "design": {"Al": 0, "Mg": 59, "Sr": 0, "La": 0, "Y": 0, "Sc": 0, "Ta": 0, "Ti": 0, "nitrogen": 0}, "nominal_atomic_percent": {"Mg": 24.48, "Si": 17.01, "O": 58.51}, "method": "One small cell of this glass, which a learned potential quenched from the melt. r²SCAN in the DFT code relaxed the atoms without spin, in a cell whose volume the potential had set, and HSE06 was run on the result. A gap lies between a cell's highest filled and lowest empty levels at Γ, so tail and defect states count. The formation energy is from the elements' crystals and O₂ and N₂ molecules, with no correction. The quench is many orders of magnitude faster than any real melt's, and the glass has no hydrogen or pores, so a deposited film may be denser or lighter. This composition may crystallise or unmix when it is really melted.", "check_against_measurements": "None of these values has been checked against measurements.", "atoms_in_the_cell": {"Mg": 20, "O": 48, "Si": 14}, "shows_crystalline_order": false, "formation_energy_ev_per_atom": -2.922, "r2scan_gap_ev": 4.257, "hse06_gap_ev": 5.335, "relaxation": {"converged": true, "steps": 5, "energy_change_ev": -0.066, "largest_force_left_ev_per_angstrom": 0.015}, "structure_from_the_learned_potential": {"cubic_cell_side_angstrom": 10.01, "positions_angstrom": {"Mg": [[9.893, 1.371, 9.616], [8.674, 6.585, 4.79], [4.395, 3.012, 6.619], [2.488, 4.634, 5.135], [0.875, 1.716, 3.959], [7.831, 6.425, 8.422], [7.334, 3.304, 7.766], [6.602, 2.528, 1.429], [0.564, 5.018, 2.825], [6.204, 5.964, 0.76], [7.792, 0.511, 3.564], [3.351, 7.226, 5.84], [3.326, 3.504, 2.591], [1.257, 8.148, 9.547], [3.192, 9.548, 3.677], [5.484, 9.095, 1.541], [4.696, 8.555, 8.112], [5.729, 5.111, 4.944], [1.367, 4.649, 9.534], [6.605, 0.369, 6.537]], "O": [[8.921, 2.023, 4.26], [3.98, 9.311, 0.068], [6.291, 1.734, 3.195], [3.622, 1.417, 3.372], [0.094, 8.232, 1.223], [3.136, 0.036, 7.792], [1.008, 1.02, 6.532], [1.597, 6.174, 6.103], [5.195, 1.475, 5.669], [0.018, 4.621, 0.975], [5.086, 8.892, 3.532], [7.733, 1.405, 7.989], [6.29, 0.794, 0.408], [4.779, 3.439, 1.09], [0.121, 7.131, 3.551], [6.707, 6.788, 4.515], [1.636, 3.521, 3.683], [1.447, 0.115, 9.763], [9.769, 3.321, 6.309], [0.9, 9.847, 3.262], [5.794, 6.044, 8.76], [6.448, 9.294, 8.22], [2.507, 9.04, 5.433], [4.611, 3.584, 4.263], [4.785, 6.921, 1.678], [7.255, 9.344, 5.035], [0.84, 2.828, 8.622], [8.622, 9.704, 9.748], [2.449, 3.186, 6.509], [7.676, 9.1, 2.159], [3.295, 1.975, 9.606], [9.057, 4.747, 4.162], [8.57, 2.429, 0.596], [5.108, 8.197, 6.093], [7.736, 7.272, 0.236], [0.8, 6.368, 8.744], [8.257, 4.556, 8.946], [7.29, 4.48, 1.388], [3.675, 6.182, 4.123], [5.397, 3.031, 8.374], [2.447, 7.957, 2.495], [7.249, 3.777, 5.791], [9.029, 6.763, 6.795], [0.974, 8.491, 7.458], [3.483, 7.05, 7.966], [4.508, 5.064, 6.578], [2.551, 5.355, 1.913], [3.483, 4.591, 9.054]], "Si": [[3.448, 6.568, 2.529], [1.893, 9.669, 6.757], [8.584, 4.069, 0.481], [7.192, 0.379, 9.156], [8.478, 8.514, 0.915], [4.331, 3.223, 9.581], [2.998, 0.397, 9.45], [4.351, 5.697, 8.09], [4.984, 1.967, 4.115], [0.606, 6.834, 7.186], [0.822, 8.32, 2.748], [8.694, 3.45, 5.046], [6.023, 8.273, 4.741], [1.038, 2.63, 7.038]]}}, "structure_relaxed_by_dft": {"cubic_cell_side_angstrom": 10.01, "positions_angstrom": {"Mg": [[9.882, 1.365, 9.599], [8.672, 6.599, 4.775], [4.402, 3.01, 6.613], [2.462, 4.639, 5.137], [0.875, 1.751, 3.893], [7.844, 6.375, 8.433], [7.331, 3.3, 7.774], [6.599, 2.518, 1.436], [0.544, 5.035, 2.82], [6.203, 5.945, 0.791], [7.811, 0.511, 3.575], [3.36, 7.22, 5.854], [3.34, 3.543, 2.59], [1.206, 8.16, 9.54], [3.199, 9.559, 3.695], [5.488, 9.124, 1.562], [4.682, 8.577, 8.108], [5.753, 5.094, 4.939], [1.363, 4.668, 9.545], [6.615, 0.354, 6.534]], "O": [[8.932, 2.044, 4.25], [4.004, 9.324, 0.065], [6.28, 1.692, 3.187], [3.604, 1.427, 3.387], [0.081, 8.216, 1.225], [3.12, 0.018, 7.801], [1.002, 1.024, 6.538], [1.598, 6.184, 6.119], [5.204, 1.469, 5.667], [0.022, 4.62, 0.975], [5.08, 8.898, 3.54], [7.74, 1.409, 8.006], [6.296, 0.797, 0.406], [4.782, 3.452, 1.076], [0.146, 7.145, 3.565], [6.694, 6.787, 4.513], [1.642, 3.55, 3.65], [1.445, 0.117, 9.795], [9.809, 3.351, 6.292], [0.881, 9.872, 3.24], [5.811, 5.975, 8.783], [6.43, 9.305, 8.22], [2.508, 9.034, 5.442], [4.636, 3.579, 4.245], [4.779, 6.931, 1.68], [7.258, 9.331, 5.029], [0.84, 2.827, 8.624], [8.62, 9.688, 9.733], [2.459, 3.184, 6.499], [7.674, 9.101, 2.157], [3.288, 1.967, 9.63], [9.047, 4.759, 4.156], [8.596, 2.414, 0.626], [5.102, 8.204, 6.093], [7.735, 7.254, 0.237], [0.782, 6.382, 8.751], [8.284, 4.517, 8.954], [7.303, 4.459, 1.393], [3.631, 6.192, 4.11], [5.394, 2.997, 8.37], [2.451, 7.994, 2.494], [7.263, 3.758, 5.805], [9.025, 6.742, 6.793], [0.957, 8.497, 7.46], [3.508, 7.044, 7.984], [4.515, 5.074, 6.576], [2.539, 5.385, 1.87], [3.473, 4.573, 9.036]], "Si": [[3.432, 6.583, 2.515], [1.879, 9.672, 6.748], [8.595, 4.049, 0.493], [7.185, 0.377, 9.151], [8.471, 8.511, 0.911], [4.33, 3.212, 9.569], [2.996, 0.392, 9.451], [4.368, 5.688, 8.097], [4.984, 1.954, 4.116], [0.592, 6.832, 7.189], [0.823, 8.336, 2.747], [8.706, 3.466, 5.051], [6.017, 8.273, 4.744], [1.047, 2.634, 7.037]]}}, "run_times": ["a learned potential's quench at 7 K/ps in LAMMPS, 4 melts to a run, 4 runs (400 atoms): 3,499 to 4,893 s each on 4 vCPUs (AMD EPYC).", "a learned potential's quench of 6 small cells in LAMMPS (82 atoms): 333 s on 4 vCPUs (AMD EPYC).", "r²SCAN relaxation, 6 runs (82 atoms): 9 to 29 s each on 16 vCPUs (AMD EPYC, Intel Xeon).", "r²SCAN single point, 6 runs (82 atoms): 4 to 10 s each on 16 vCPUs (AMD EPYC, Intel Xeon).", "HSE06 single point, 6 runs (82 atoms): 12 to 24 s each on 16 vCPUs (AMD EPYC, Intel Xeon)."]}